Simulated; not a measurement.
{"formula": "Y12Ni6Si", "space_group": "Im-3", "property": "plasma frequency and Fermi velocity", "method": {"name": "r²SCAN", "program": "The DFT code and BoltzTraP2 26.3.1", "known_error": "In our tests on 28 metals, its plasma frequencies missed the measured ones by 13% in the median and were mostly too high, most of all in the magnets Fe and FeSn, at 1.7 and 2.6 times the measured."}, "notes": ["BoltzTraP2 interpolated the bands from 518 irreducible k-points. The sums over the Fermi surface are at 300 K, without spin–orbit coupling. The plasma frequency is Drude's, unscreened. All electrons are taken to have one mean free path λ, which isn't calculated. Correlations that make electrons heavier are left out.", "These are the figures of the magnetic order that is given, and can change much with that order."], "caution": "The crystal's structure or ground state is in some doubt; see the notes after the results.", "values": {"plasma_frequency_eV": 1.78, "rms_fermi_velocity_1e5_m_per_s": 1.77, "resistivity_times_mean_free_path_1e-16_ohm_m2": 30.6, "spin_polarisation_of_current_percent": -1}, "structure": {"cell": {"a": 9.655}, "sites": [["Y", "24g", 0, 0.1879, 0.3017], ["Ni", "12e", 0.122, 0, 0.5], ["Si", "2a", 0, 0, 0]], "relaxed_in": "r²SCAN", "starting_structure": "a guess, made by putting other elements into another crystal's structure, and relaxing or resizing it with learned potentials"}, "ground_state": {"method": "r²SCAN", "program": "dft", "energy_above_hull_meV_per_atom": 29, "magnetic_order": "ferromagnetic", "kind_of_order_is_decided_in_this_method": false}, "notes_on_the_results": {"notes": ["The mean plasma frequency is 1.25 eV for the majority spin and 1.26 eV for the minority spin, which add in squares. In these sums the two spins have 0.43 and 0.48 states per eV and atom, with root-mean-square velocities of 1.80 and 1.74 × 10⁵ m/s. With one relaxation time, the current's spin polarisation is 1%, in favour of the minority spin.", "The remaining notes are on the crystal's structure and ground state.", "The magnetic order is undecided, since the lowest states are too close to rank with confidence. DFT often gives a metal weak moments that the real one lacks, so this one's may not be real."]}, "run_times": {"this_property": ["r²SCAN single point with band energies, 10 runs (19 atoms, 6×6×6 k-mesh, spin-polarised): from 22 s (bands at 18 k-points) to 3.2 min (bands at 320 k-points) on 16 vCPUs, summing to 17 min.", "BoltzTraP2, band interpolation and Boltzmann transport, 5 runs (19 atoms): from 3 s (20 bands, 18 irreducible k-points) to 10 s (20 bands, 518 irreducible k-points) on 4 vCPUs (AMD EPYC), summing to 25 s.", "Together these used 4.5 vCPU-hours."]}}